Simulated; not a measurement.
{"formula": "Nb3O7F", "space_group": "Cm", "property": "orbital make-up of the electronic states", "method": {"name": "r²SCAN, with Löwdin's projections of the states", "program": "our DFT code", "known_error": "In our tests on 61 crystals, our DFT code and VASP agreed within 0.05 eV on a centre and 1 point on a share nine times in ten, but another choice of orbitals often changes a share by 10 to 60% of itself, and typically moves a centre by 0.1 eV, or by 0.3 for an early metal's d and 0.7 for a metal's p."}, "notes": ["Our DFT code projects the states on free atoms' orbitals, made orthogonal by Löwdin's method, and our own script averages over energy, so counts and shares are approximate.", "A shell's centre is the mean energy of the middle 80% of its filled states, over all its element's atoms, and its marks are the means around their 10% and 90% points. Its count includes its share of the bonds, so a formally empty shell has one too.", "What a shell has below the lowest energy that is counted, as in the 2s bands of N, O and F, is left out, so its count can be short.", "Energies are from the valence-band top, and states are counted down to −12 eV. A shell may have gaps between its marks, so its centre is a mean and needn't be a level. Weight in a distant band can pull a mark far out, and the centre too.", "The shares of the highest filled and the lowest empty state are means over any states that are degenerate with them. Those within 0.3 eV can differ, since a flatter band nearby can outweigh that state.", "The rest of the states lies in shells that aren't named, such as most elements' outer s, or in no orbital, as between the atoms. Most metals' empty p shells aren't projected on, so their neighbours' counts and shares take in part of that weight.", "The remaining notes are on the crystal's structure and ground state.", "The gap in r²SCAN is typically 20 to 30% too narrow, by our tests."], "values": {"filled_shells": {"Nb 4d": {"electrons_per_atom": 2.4, "centre_eV": -3.84, "lower_mark_eV": -5.7, "upper_mark_eV": -1.8}, "O 2p": {"electrons_per_atom": 4.8, "centre_eV": -2.5, "lower_mark_eV": -5.0, "upper_mark_eV": -0.8}, "F 2p": {"electrons_per_atom": 5.6, "centre_eV": -4.04, "lower_mark_eV": -5.9, "upper_mark_eV": -2.0}}, "shares_within_0.3_eV_of_the_valence_band_top_percent": {"O 2p": 98, "Nb 4d": 1, "the rest": 1}, "shares_within_0.3_eV_of_the_conduction_band_bottom_percent": {"Nb 4d": 85, "O 2p": 12, "the rest": 3}, "shares_of_the_highest_filled_state_percent": {"O 2p": 99, "the rest": 1}, "shares_of_the_lowest_empty_state_percent": {"Nb 4d": 86, "O 2p": 11, "the rest": 3}}, "structure": {"cell": {"a": 10.667, "b": 6.418, "c": 3.943, "beta": 90.16}, "sites": [["Nb", "2a", 0, 0, 0], ["Nb", "2a", 0.3019, 0, 0.1137], ["Nb", "2a", 0.6045, 0, 0.0911], ["O", "2a", 0.302, 0, 0.5639], ["O", "2a", 0.6134, 0, 0.5434], ["O", "2a", 0.9913, 0, 0.5493], ["O", "4b", 0.1569, 0.192, 0.0439], ["O", "4b", 0.4475, 0.1922, 0.0556], ["F", "2a", 0.8024, 0, 0.0476]], "relaxed_in": "r²SCAN", "starting_structure": "a guess, made by putting other elements into another crystal's structure, and relaxing or resizing it with learned potentials"}, "ground_state": {"method": "r²SCAN", "program": "our DFT code", "energy_above_hull_meV_per_atom": 1, "magnetic_order": "none"}, "run_times": {"this_property": ["Our DFT code, r²SCAN single point with density of states (11 atoms, 175 k-points, 1,400-point k-mesh for the density of states): 34 s on 16 vCPUs (AMD EPYC)."]}}